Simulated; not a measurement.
{"formula": "LiTa2Ru3", "space_group": "P4/mmm", "property": "plasma frequency and Fermi velocity", "method": {"name": "r²SCAN", "program": "The DFT code and BoltzTraP2 26.3.1", "known_error": "In our tests on 28 metals, its plasma frequencies missed the measured ones by 13% in the median and were mostly too high, most of all in the magnets Fe and FeSn, at 1.7 and 2.6 times the measured."}, "notes": ["BoltzTraP2 interpolated the bands from 216 irreducible k-points. The sums over the Fermi surface are at 300 K, without spin–orbit coupling. The plasma frequency is Drude's, unscreened. All electrons are taken to have one mean free path λ, which isn't calculated. Correlations that make electrons heavier are left out."], "structure": {"cell": {"a": 3.13, "c": 8.982}, "sites": [["Li", "1a", 0, 0, 0], ["Ta", "2g", 0, 0, 0.3148], ["Ru", "1d", 0.5, 0.5, 0.5], ["Ru", "2h", 0.5, 0.5, 0.1589]], "relaxed_in": "r²SCAN", "starting_structure": "a guess, made by putting other elements into another crystal's structure, and relaxing or resizing it with learned potentials"}, "values": {"plasma_frequency_eV": 4.86, "rms_fermi_velocity_1e5_m_per_s": 7.2, "resistivity_times_mean_free_path_1e-16_ohm_m2": 15.6, "lowest_plasma_frequency_eV": 4.42, "highest_plasma_frequency_eV": 5.06, "resistivity_times_mean_free_path_along_best_axis_1e-16_ohm_m2": 14.5, "resistivity_times_mean_free_path_along_worst_axis_1e-16_ohm_m2": 18.3}, "ground_state": {"method": "r²SCAN", "program": "dft", "energy_above_hull_meV_per_atom": 0, "magnetic_order": "none"}, "notes_on_the_results": {"notes": ["The plasma frequency is 5.06 eV in the ab plane and 4.42 along c, with a root mean square of 4.86. On their own k-mesh, these sums have 0.26 states per eV and atom at the Fermi level.", "The resistivity times λ is 14.5 × 10⁻¹⁶ Ω m² in the ab plane and 18.3 along c, with a harmonic mean of 15.6."]}, "run_times": {"this_property": ["r²SCAN single point with band energies, 3 runs (6 atoms, 486 k-points): from 12 s (bands at 98 k-points) to 20 s (bands at 320 k-points) on 4 vCPUs (Intel Xeon), summing to 48 s.", "BoltzTraP2, band interpolation and Boltzmann transport, 2 runs (6 atoms, 6 bands): 10 s (98 irreducible k-points) and 12 s (216 irreducible k-points) on 4 vCPUs (Intel Xeon).", "Together these used 4.7 vCPU-minutes."]}}